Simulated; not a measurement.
{"material": "P-42₁m BaS₃(001) on Fm-3m KBr(100)", "family": "junctions of semiconductors and insulators", "design": {"substrate": "KBr", "film": "BaS3", "fit": 1}, "method": "One abrupt interface between two stoichiometric slabs in vacuum, at 0 K, with the film strained to the substrate. Indices are on the axes of each space group's standard setting. Each crystal was relaxed beforehand in r²SCAN+rVV10 in VASP. The learned potential PET-MAD ranked its faces and endings, and with D3 chose the arrangement, and but for magnetic metals and some other magnets set the film's thinning and inner displacements and each slab's far face, which DFT holds as they are. r²SCAN+rVV10 in our DFT code (PAW, 480 eV, dipole correction) relaxed up to 6 Å on each side of the interface, and the same atoms of each slab alone, for up to three pairs of endings. The values are those of the pair with the highest work of separation less the cost of its two cuts, which is the potential's less what the bare slabs gain in DFT. Band edges are those of the unstrained bulk crystals in HSE06, plus any spin–orbit shift from r²SCAN in VASP, lined up by the atoms' potentials in each slab's middle, and followed to the interface along any field there.", "check_against_measurements": {"summary": "The valence offsets were compared with published measurements on 103 pairs, whatever face was measured, and the conduction offsets on 40, many of them derived from measured gaps. They were 0.91 and 0.93 eV off (root mean square). Half of the valence offsets were within 0.38 eV, but 19 missed by over 1 eV, and the worst by 3.9 eV. Sorted afterwards, those with a face that is said to be made neutral by a partly filled plane, or with a warning of a field, did no better than predicting no change, and those with a gap of over 6 eV were about 1.2 eV off. The work and the dipole are unchecked. About a fifth of the library was added after this comparison: most of its magnets, ordered alloys and semimetals, every crystal of over 24 atoms, and those with Pr, Nd or a noble gas.", "properties": {"valence offset": {"bar": "missed, with a mean error in a change of 0.92 eV, against a bar of 0.35 and 1.76 for predicting no change", "least_change_taken_as_resolved": "0.95 eV"}, "conduction offset": {"bar": "missed, with a mean error in a change of 0.70 eV, against a bar of 0.35 and 1.42 for predicting no change", "least_change_taken_as_resolved": "0.95 eV"}}}, "known_limit": "Our DFT code often warns that a k-mesh, which is shifted off Γ, lacks the crystal's symmetry. For 107 bulk crystals with that warning, the HSE06 gaps were within 0.1 eV of VASP's. Its effect on the slabs is untested.", "warnings": ["Nothing tests how far the two crystals would react in time, or whether this interface could be grown. Other faces, endings or oxygen contents can give very different values."], "caution": "Some of these results are doubtful; see the notes after them.", "substrate": {"formula": "KBr", "space_group": "Fm-3m", "lattice_lengths_A": [6.545, 6.545, 6.545], "face": "(100)", "cells_in_the_ending": 1, "outer_planes_before_relaxing": "KBr, KBr at 3.3 Å", "on_the_relaxed_bare_face": "each element's outermost atom lies at a depth of 0.0 Å for Br and 0.0 Å for K", "hse06_gap_eV": 5.52, "r2scan_rvv10_gap_without_spin_orbit_coupling_eV": 5.05, "spin_orbit_coupling_included": true, "bare_ionisation_energy_eV": 6.48, "bare_electron_affinity_eV": 0.96}, "film": {"formula": "BaS3", "space_group": "P-42_1m", "lattice_lengths_A": [6.869, 6.869, 4.164], "face": "(001)", "cells_in_the_ending": 1, "outer_planes_before_relaxing": "S₂, S at 1.1 Å, Ba₂ at 2.0 Å, S at 2.9 Å (the cut goes through a plane of S₄, and leaves it partly filled, with S₂)", "on_the_relaxed_bare_face": "each element's outermost atom lies at a depth of 0.0 Å for S and 2.0 Å for Ba", "note": "The lattice lengths are the unstrained crystal's, and the bare levels the strained film's.", "hse06_gap_eV": 2.45, "r2scan_rvv10_gap_without_spin_orbit_coupling_eV": 1.77, "spin_orbit_coupling_included": true, "bare_ionisation_energy_eV": 6.62, "bare_electron_affinity_eV": 4.17}, "fit": "1 cell of BaS₃(001) on 2 of KBr(100), with [100] along [001], in 42.8 Å² and 64 atoms; the film is strained by −4.7% and −4.7% in the plane and +4.2% along its normal", "values": {"valence_offset_eV": 0.0, "conduction_offset_eV": -3.06, "work_of_separation_J_per_m2": 0.19, "shortest_distance_across_A": 3.28, "interface_dipole_eV": 0.15, "alignment": "between types I and II, as the two valence edges are nearly level"}, "standard_errors": {}, "definitions": {"valence_offset_eV": "The film's valence edge less the substrate's.", "conduction_offset_eV": "The film's conduction edge less the substrate's.", "work_of_separation_J_per_m2": "The energy to part the interface into two relaxed slabs, with the film still strained.", "shortest_distance_across_A": "The shortest distance between an atom of the substrate and one of the film.", "interface_dipole_eV": "How far joining raises the film's levels against the substrate's, from where a common vacuum level puts them."}, "search": ["the learned potential PET-MAD, with D3's dispersion, relaxed 32 placings, and has a work of separation of 0.22 J/m² for this one", "KBr ends, before relaxing and in one cell of its face, in KBr, KBr at 3.3 Å", "BaS₃ ends, before relaxing and in one cell of its face, in S₂, S at 1.1 Å, Ba₂ at 2.0 Å, S at 2.9 Å (the cut goes through a plane of S₄, and leaves it partly filled, with S₂)"], "other_endings": [], "bonding": "shortest distance across 3.28 Å (S–K, the film's atom first); contacts within 1.17 times their covalent radii and 0.7 Å of both atoms' shortest: S–K 4.7 per nm² at 3.28–3.29 Å", "structure": {"cell_A": [[4.628, 4.628, 0.0], [-4.628, 4.628, 0.0], [0.0, 0.0, 56.0]], "symbols": "K Br K Br K Br K Br K Br K Br K Br K Br K Br K Br K Br K Br S S S Ba Ba S S S S S S Ba Ba S S S S S S Ba Ba S S S S S S Ba Ba S S S S S S Ba Ba S S S", "substrate_atoms": 24, "positions_from_the_learned_potential_A": [[-2.31, 6.94, 7.53], [-0.0, 4.63, 7.51], [-4.62, 4.64, 10.78], [2.31, 2.31, 10.79], [2.31, 2.31, 14.06], [-0.0, 4.63, 14.06], [0.0, 0.0, 17.33], [-2.31, 6.94, 17.33], [-2.29, 6.94, 20.68], [0.0, 4.61, 20.57], [0.01, 0.07, 23.9], [-2.23, 6.94, 23.91], [-2.31, 2.31, 7.53], [-0.0, 9.25, 7.51], [0.01, 4.64, 10.78], [2.31, 6.94, 10.79], [2.31, 6.94, 14.06], [4.63, 4.63, 14.06], [0.0, 4.63, 17.33], [2.31, 6.94, 17.33], [2.3, 6.94, 20.66], [0.0, 0.02, 20.57], [0.01, 4.56, 23.91], [2.24, 6.95, 23.85], [1.47, 6.9, 48.49], [-1.93, 6.91, 48.49], [-0.23, 6.9, 47.32], [-2.55, 4.59, 46.51], [2.08, 4.59, 46.5], [-0.23, 2.27, 45.58], [-0.24, 3.99, 44.46], [-0.23, 0.54, 44.47], [1.49, 6.9, 44.2], [-1.96, 6.9, 44.19], [-0.23, 6.9, 43.07], [-2.55, 4.58, 42.15], [2.08, 4.58, 42.15], [-0.23, 2.27, 41.23], [-0.22, 3.98, 40.1], [-0.25, 0.56, 40.1], [1.48, 6.89, 39.86], [-1.95, 6.91, 39.86], [-0.23, 6.9, 38.73], [-2.55, 4.58, 37.81], [2.08, 4.58, 37.81], [-0.23, 2.27, 36.9], [-0.22, 3.98, 35.76], [-0.25, 0.56, 35.76], [1.48, 6.89, 35.52], [-1.95, 6.91, 35.52], [-0.23, 6.9, 34.39], [-2.55, 4.58, 33.48], [2.08, 4.58, 33.48], [-0.23, 2.27, 32.56], [-0.24, 3.99, 31.42], [-0.24, 0.54, 31.42], [1.49, 6.9, 31.15], [-1.96, 6.9, 31.15], [-0.24, 6.9, 30.03], [-2.56, 4.59, 29.13], [2.08, 4.58, 29.13], [-0.22, 2.27, 28.25], [-0.25, 4.02, 27.13], [-0.25, 0.53, 27.13]], "relaxed_positions_A": [[-2.31, 6.94, 7.53], [0.0, 4.63, 7.51], [-4.62, 4.64, 10.78], [2.31, 2.31, 10.79], [2.31, 2.31, 14.06], [0.0, 4.63, 14.06], [0.0, 0.0, 17.33], [-2.31, 6.94, 17.33], [-2.29, 6.94, 20.66], [0.0, 4.6, 20.61], [0.01, 0.07, 23.85], [-2.23, 6.94, 24.02], [-2.31, 2.31, 7.53], [0.0, 9.25, 7.51], [0.01, 4.64, 10.78], [2.31, 6.94, 10.79], [2.31, 6.94, 14.06], [4.63, 4.63, 14.06], [0.0, 4.63, 17.33], [2.31, 6.94, 17.33], [2.29, 6.94, 20.64], [0.0, 0.02, 20.61], [0.01, 4.55, 23.86], [2.24, 6.94, 23.94], [1.47, 6.9, 48.41], [-1.93, 6.91, 48.41], [-0.23, 6.9, 47.24], [-2.55, 4.59, 46.43], [2.08, 4.59, 46.42], [-0.23, 2.27, 45.5], [-0.24, 4.0, 44.38], [-0.23, 0.55, 44.39], [1.49, 6.9, 44.12], [-1.96, 6.9, 44.11], [-0.24, 6.9, 42.99], [-2.55, 4.59, 42.07], [2.08, 4.59, 42.07], [-0.24, 2.27, 41.15], [-0.22, 3.98, 40.02], [-0.25, 0.56, 40.02], [1.48, 6.89, 39.78], [-1.95, 6.92, 39.78], [-0.24, 6.9, 38.65], [-2.55, 4.59, 37.73], [2.08, 4.59, 37.73], [-0.24, 2.27, 36.82], [-0.22, 3.98, 35.68], [-0.25, 0.56, 35.68], [1.48, 6.89, 35.44], [-1.95, 6.92, 35.44], [-0.24, 6.9, 34.31], [-2.55, 4.59, 33.4], [2.08, 4.59, 33.4], [-0.24, 2.27, 32.51], [-0.24, 3.99, 31.37], [-0.24, 0.55, 31.37], [1.49, 6.9, 31.07], [-1.97, 6.9, 31.07], [-0.24, 6.9, 29.95], [-2.55, 4.59, 29.04], [2.08, 4.59, 29.04], [-0.23, 2.28, 28.22], [-0.24, 4.01, 27.09], [-0.24, 0.54, 27.09]], "largest_force_eV_per_A": 0.033}, "notes_on_the_results": {"warnings": ["BaS₃'s bare levels, and so the dipole, are those of its partly filled plane, and may be far from a real surface's. So may the line-up, where the crystals hardly bond."]}, "run_times": ["structure search with the learned potential PET-MAD and D3 (64 atoms): 148 s on 16 vCPUs (AMD EPYC).", "r²SCAN+rVV10 potentials and edges of a bulk crystal in our DFT code, 2 runs (2 to 8 atoms): 4 to 10 s each on 16 vCPUs (AMD EPYC, Intel Xeon).", "HSE06 band edges of a bulk crystal in our DFT code, 2 runs (2 to 8 atoms): 13 to 15 s each on 16 vCPUs (Intel Xeon).", "r²SCAN+rVV10 relaxation of a slab in our DFT code, 3 runs (24 to 64 atoms): 26 to 207 s each on 16 vCPUs (Intel Xeon).", "r²SCAN+rVV10 single point of a slab in our DFT code, 3 runs (24 to 64 atoms): 11 to 111 s each on 16 vCPUs (AMD EPYC, Intel Xeon)."]}